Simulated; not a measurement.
{"formula": "AcCO", "space_group": "C2/m", "property": "Bader charges", "method": {"name": "r²SCAN, with Bader's analysis of the density", "program": "our DFT code", "known_error": "In our tests on over 100 crystals, our DFT code's and VASP's mean charges of an element differed by 0.01 e in the median, and by about 0.3 e at most, in perchlorates, where our DFT code's match a calculation with all the electrons."}, "notes": ["A Bader charge is not an oxidation state: in a salt it's usually smaller, and in an alloy it also counts how the atoms share the space.", "Our own script averages the atoms' charges, and gives any maximum of the density on a bond between two like atoms of a non-metal or metalloid to those atoms.", "The values leave out spin–orbit coupling.", "The remaining notes are on the crystal's structure and ground state.", "The gap in r²SCAN is typically 20 to 30% too narrow, by our tests."], "structure": {"cell": {"a": 7.339, "b": 4.167, "c": 7.582, "beta": 94.96}, "sites": [["Ac", "4i", 0.1828, 0, 0.2094], ["C", "4i", 0.4632, 0, 0.5714], ["O", "4i", 0.1542, 0, 0.8801]], "relaxed_in": "r²SCAN", "starting_structure": "a guess, made by putting other elements into another crystal's structure, and relaxing or resizing it with learned potentials"}, "values": {"mean_charges_e": {"Ac": 2.22, "C": -0.77, "O": -1.45}, "mean_basin_volumes_Å3": {"Ac": 23.2, "C": 18.2, "O": 16.4}}, "ground_state": {"method": "r²SCAN", "program": "our DFT code", "energy_above_hull_meV_per_atom": 0, "magnetic_order": "none"}, "run_times": {"this_property": ["Our DFT code, r²SCAN single point with Bader charges (6 atoms, 324 k-points): 7 s on 4 vCPUs (AMD EPYC)."]}}